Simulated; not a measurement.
{"series": "Adsorption of compounds of Ru on fluorinated β-Ga₂O₃(010), with 2.9 terminal F and 8.7 bridging F per nm²", "what_changes": "the ligands", "about": "These values are gathered from the members' own records, and the series may have further members that aren't given here. A pair of members is compared in the methods that have both. The methods disagree on it if two put it in opposite orders, each by more than any stated margin, and it's otherwise too close to tell if one is within that margin. Signs are counted likewise. A percentage is null where the mean size is within the margin. Agreement between methods doesn't show that they're right.", "quantities": [{"quantity": "adsorption energy, in eV", "methods_and_checks": ["Plane-wave PAW DFT, with one adsorbate in a periodic slab's cell. A learned potential proposed the poses, r²SCAN+rVV10 relaxed the best, and the other functionals took its lowest structure, which they relaxed again on metals and left as it was elsewhere, so another form may be lower in them. Each value is for the lowest structure found in which the adsorbate stays whole, counted from the clean slab and the free adsorbate, and is negative for binding. A member that reacted in every start, or in effect in its lowest structure, is missing. Reactions weren't searched for and no barrier was calculated, so a member with no remark on a lower product may be only metastable too. Members can also differ in their cell, as each one's coverage shows, and unlike surfaces in their slab's thickness and in how fully they're ended."], "members": [{"member": "RuO4", "note": "0.7 per nm²; O bonded to the surface's Ga at 2.01 Å; counted from a metastable form of the clean slab; its class is unchecked against measurements", "r²SCAN+rVV10": -1.19, "rev-vdW-DF2": -0.8, "RPBE-D3": -0.69, "HSE06-D3": -1.0, "ωB97M-V": -1.06}, {"member": "RuCp2", "note": "0.7 per nm²; Ru bonded to the surface's Ga at 2.63 Å, with 2 Ga–F bonds of the slab opened; counted from a metastable form of the clean slab; its class is unchecked against measurements", "r²SCAN+rVV10": -1.59, "rev-vdW-DF2": -1.32, "RPBE-D3": -1.22, "HSE06-D3": -1.45, "ωB97M-V": -1.44}, {"member": "Ru(EtCp)2", "note": "0.7 per nm²; Ru bonded to the surface's Ga at 2.61 Å, with 2 Ga–F bonds of the slab opened; counted from a metastable form of the clean slab; its class is unchecked against measurements", "r²SCAN+rVV10": -1.9, "rev-vdW-DF2": -1.61, "RPBE-D3": -1.55, "HSE06-D3": -1.8, "ωB97M-V": -1.79}], "agreement": {"margin": 0.05, "all methods": {"on_each_member's_sign": {"agree": 3, "disagree": 0}, "on_each_pair's_order": {"agree": 3, "disagree": 0}}, "rev-vdW-DF2 against r²SCAN+rVV10": {"on_each_member's_sign": {"agree": 3, "disagree": 0}, "on_each_pair's_order": {"agree": 3, "disagree": 0}, "mean_difference": 0.317, "mean_absolute_difference_as_percent_of_the_mean_size": 20.3, "mean_absolute_difference_in_changes_between_members_as_percent_of_their_mean_size": 16.9}, "RPBE-D3 against r²SCAN+rVV10": {"on_each_member's_sign": {"agree": 3, "disagree": 0}, "on_each_pair's_order": {"agree": 3, "disagree": 0}, "mean_difference": 0.407, "mean_absolute_difference_as_percent_of_the_mean_size": 26.1, "mean_absolute_difference_in_changes_between_members_as_percent_of_their_mean_size": 21.1}, "HSE06-D3 against r²SCAN+rVV10": {"on_each_member's_sign": {"agree": 3, "disagree": 0}, "on_each_pair's_order": {"agree": 3, "disagree": 0}, "mean_difference": 0.143, "mean_absolute_difference_as_percent_of_the_mean_size": 9.2, "mean_absolute_difference_in_changes_between_members_as_percent_of_their_mean_size": 12.7}, "ωB97M-V against r²SCAN+rVV10": {"on_each_member's_sign": {"agree": 3, "disagree": 0}, "on_each_pair's_order": {"agree": 3, "disagree": 0}, "mean_difference": 0.13, "mean_absolute_difference_as_percent_of_the_mean_size": 8.3, "mean_absolute_difference_in_changes_between_members_as_percent_of_their_mean_size": 5.6}}}]}